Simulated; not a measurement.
{"formula": "HfNi4B4", "space_group": "P4_2/nmc", "property": "Bader charges", "method": {"name": "r²SCAN, with Bader's analysis of the density", "program": "our DFT code", "known_error": "In our tests on over 100 crystals, our DFT code's and VASP's mean charges of an element differed by 0.01 e in the median, and by about 0.3 e at most, in perchlorates, where our DFT code's match a calculation with all the electrons."}, "notes": ["A Bader charge is not an oxidation state: in a salt it's usually smaller, and in an alloy it also counts how the atoms share the space.", "Our own script averages the atoms' charges, and gives any maximum of the density on a bond between two like atoms of a non-metal or metalloid to those atoms.", "Electrons between the atoms, as in an electride, count as an atom's unless the density has a maximum there.", "The values leave out spin–orbit coupling."], "values": {"mean_charges_e": {"Hf": 1.94, "Ni": -0.11, "B": -0.38}, "mean_basin_volumes_Å3": {"Hf": 12.2, "Ni": 10.0, "B": 7.9}}, "structure": {"origin_choice": 2, "cell": {"a": 4.942, "c": 6.857}, "sites": [["Hf", "2a", 0.75, 0.25, 0.75], ["Ni", "8g", 0.25, 0.4968, 0.616], ["B", "8g", 0.25, 0.0763, 0.9107]], "relaxed_in": "r²SCAN", "starting_structure": "a guess, made by putting other elements into a known structure and scaling its cell"}, "ground_state": {"method": "r²SCAN", "program": "our DFT code", "energy_above_hull_meV_per_atom": 123, "magnetic_order": "none"}, "run_times": {"this_property": ["Our DFT code, r²SCAN single point with Bader charges (18 atoms, 490 k-points): 89 s on 4 vCPUs (Intel Xeon)."]}}